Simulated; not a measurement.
{"material": "Fm-3m NbN(100) on I-42m Zr₃GeO₈(001)", "family": "metals on semiconductors and insulators", "design": {"substrate": "Zr3GeO8", "film": "NbN", "fit": 1}, "method": "One abrupt interface between two stoichiometric slabs in vacuum, at 0 K, with the film strained to the substrate. Each crystal was relaxed beforehand in r²SCAN+rVV10 in VASP. The learned potential PET-MAD ranked its faces and endings, and with D3 chose the arrangement, and but for a ferromagnet set the film's thinning and inner displacements and each slab's far face, which DFT holds as they are. r²SCAN+rVV10 in our DFT code (PAW, 480 eV, dipole correction) relaxed up to 6 Å on each side of the interface, and the same atoms of each slab alone, for up to three pairs of endings. The values are those of the pair with the highest work of separation less what its two cuts cost in the potential. Band edges are those of the unstrained bulk crystals in HSE06, plus any spin–orbit shift from r²SCAN in VASP, lined up by the atoms' potentials in each slab's middle, and followed to the interface along any field there.", "check_against_measurements": {"summary": "The barriers were compared with published measurements on 249 pairs, whatever face was measured and with a pair's two barriers related by its measured gap, and were 0.45 eV off for electrons and 0.53 for holes (root mean square), with the largest misses on wide gaps. Their differences between two substrates under one metal beat predicting none, though for electrons only narrowly without the gaps of over 5 eV, but those between two metals on one substrate didn't: they were 0.44 eV off against 0.38, though 70% of those measured at 0.2 eV or more had the right sign. The works were compared with those of 62 pairs, mostly from liquid drops on ceramics or glass and then raised by 28% (the median by which the solid metals' calculated surface energies exceed their liquids' measured surface tensions), and were 0.76 J/m² too high on average, most of all on nitrides, SiC and diamond, and their differences were worse than predicting none (1.04 against 0.54 J/m²). The dipole is unchecked. Where two metals' barriers were calculated to differ by 0.65 eV or more, the measured difference was typically a third of that, so a ranking of metals is the calculation's, and may not hold in real contacts. The 25 electron barriers that were calculated at 0.6 eV or less, with 1.5 eV or more for holes, were 0.5 eV too low on average. About a fifth of the library was added after this comparison: most of its magnets, ordered alloys and semimetals, every crystal of over 24 atoms, and those with Pr, Nd or a noble gas. Eleven electron barriers with those metals, seven of them Cr's, were then 0.77 eV off, or 0.43 without Cr on BN, which was 2.2 eV too low. Three more were stopped unfinished.", "properties": {"electron barrier": {"bar": "missed, with an error in a change of substrate of 0.63 eV, against a bar of 0.40 and 1.31 for predicting no change", "least_change_taken_as_resolved": "0.65 eV"}, "hole barrier": {"bar": "missed, with an error in a change of substrate of 0.80 eV, against a bar of 0.40 and 1.71 for predicting no change", "least_change_taken_as_resolved": "0.8 eV"}}, "failed": {"a barrier's change between two metals on one substrate": "an error of 0.44 eV, against a bar of 0.40 and 0.38 for predicting no change", "work of separation": "an error in a change of 1.04 J/m², against a bar of 0.45 and 0.54 for predicting no change"}}, "warnings": ["Nothing tests whether the two crystals would react, or whether this interface could be grown. Other faces, endings or oxygen contents can give very different values."], "caution": "Some of these results are doubtful; see the notes after them.", "substrate": {"formula": "Zr3GeO8", "space_group": "I-42m", "lattice_lengths_A": [5.009, 5.009, 10.454], "face": "(001)", "cells_in_the_ending": 1, "outer_planes_before_relaxing": "O₂, ZrGe at 0.9 Å, O₂ at 1.9 Å, O₂ at 2.6 Å", "hse06_gap_eV": 5.72, "spin_orbit_coupling_included": true, "bare_ionisation_energy_eV": 8.66, "bare_electron_affinity_eV": 2.94}, "film": {"formula": "NbN", "space_group": "Fm-3m", "lattice_lengths_A": [4.404, 4.404, 4.404], "face": "(100)", "cells_in_the_ending": 1, "outer_planes_before_relaxing": "NbN, NbN at 2.2 Å", "bare_work_function_eV": 2.86}, "fit": "5 cells of NbN(100) on 2 of Zr₃GeO₈(001), with [031] along [110], in 50.2 Å² and 156 atoms; the film is strained by +1.7% and +1.7% in the plane and −0.4% along its normal", "values": {"electron_barrier_eV": 1.61, "hole_barrier_eV": 4.11, "work_of_separation_J_per_m2": 1.78, "shortest_distance_across_A": 1.93, "interface_dipole_eV": -1.7}, "standard_errors": {"work_of_separation_J_per_m2": 0.01, "electron_barrier_eV": 0.26, "hole_barrier_eV": 0.26, "interface_dipole_eV": 0.21, "shortest_distance_across_A": 0.09}, "definitions": {"electron_barrier_eV": "The substrate's conduction edge less the Fermi level.", "hole_barrier_eV": "The Fermi level less the substrate's valence edge.", "work_of_separation_J_per_m2": "The energy to part the interface into two relaxed slabs, with the film still strained.", "shortest_distance_across_A": "The shortest distance between an atom of the substrate and one of the film.", "interface_dipole_eV": "How far joining raises the film's levels against the substrate's, from where a common vacuum level puts them.", "standard_errors": "Rough allowances for tied endings, a field in a slab or charge in r²SCAN's bands. They aren't statistical, and leave out the method's own error."}, "search": ["the learned potential PET-MAD, with D3's dispersion, relaxed 32 placings of 2 pairs of endings, and has a work of separation of 1.73 J/m² for this one", "Zr₃GeO₈ ends, before relaxing and in one cell of its face, in O₂, ZrGe at 0.9 Å, O₂ at 1.9 Å, O₂ at 2.6 Å", "NbN ends, before relaxing and in one cell of its face, in NbN, NbN at 2.2 Å"], "other_endings": ["in the same DFT with Zr₃GeO₈ ending in O₂, Zr₂ at 1.0 Å, O₂ at 1.9 Å, O₂ at 2.6 Å, which ranks 0.00 J/m² behind: electron barrier 1.09 eV, hole barrier 4.62 eV, dipole −1.28 eV and work of separation 1.76 J/m²", "another pair of endings ties with the first, in this ranking or in the potential's alone, so its values could have come first"], "bonding": "shortest distance across 1.93 Å (Nb–O, the film's atom first); contacts within 1.17 times their covalent radii and 0.7 Å of both atoms' shortest: Nb–O 8.0 per nm² at 1.93–2.31 Å", "structure": {"cell_A": [[5.009, 5.009, 0.0], [-5.009, 5.009, 0.0], [0.0, 0.0, 48.0]], "symbols": "O O Zr Zr O O O O Zr Ge O O O O Zr Zr O O O O Zr Ge O O O O Zr Zr O O O O Zr Ge O O O O Zr Zr O O O O Zr Ge O O O O Zr Zr O O O O Zr Ge O O O O Zr Zr O O O O Zr Ge O O O O Zr Zr O O O O Zr Ge O O O O Zr Zr O O O O Zr Ge O O Nb N Nb N Nb N Nb N Nb N Nb N Nb N Nb N Nb N Nb N Nb N Nb N Nb N Nb N Nb N Nb N Nb N Nb N Nb N Nb N Nb N Nb N Nb N Nb N Nb N Nb N Nb N Nb N Nb N Nb N", "substrate_atoms": 96, "positions_from_the_learned_potential_A": [[1.16, 1.18, 7.25], [3.84, 3.85, 7.25], [-0.0, 2.51, 8.21], [-2.51, 5.02, 8.21], [-1.5, 6.52, 9.1], [1.5, 3.51, 9.1], [1.07, 1.08, 9.93], [-1.07, 8.94, 9.93], [2.5, 2.51, 10.81], [-0.0, 0.0, 10.84], [1.08, 3.93, 11.75], [-1.08, 6.09, 11.75], [3.49, 3.49, 12.49], [1.52, 1.52, 12.49], [-2.5, 5.01, 13.45], [0.0, 2.5, 13.45], [0.99, 4.02, 14.4], [-0.99, 5.99, 14.4], [3.57, 3.57, 15.12], [1.44, 1.44, 15.12], [0.0, 0.0, 16.06], [2.5, 2.5, 16.06], [-1.44, 6.44, 17.0], [1.44, 3.57, 17.0], [0.99, 0.99, 17.72], [4.02, 4.02, 17.72], [0.0, 2.5, 18.67], [-2.5, 5.01, 18.67], [-1.52, 6.53, 19.62], [1.52, 3.49, 19.62], [1.07, 1.07, 20.35], [3.94, 3.94, 20.35], [2.5, 2.5, 21.29], [0.0, 0.0, 21.29], [1.1, 3.96, 22.21], [-1.1, 6.03, 22.24], [-1.49, 8.49, 22.93], [1.54, 1.58, 23.03], [-2.41, 5.04, 23.85], [0.02, 2.51, 23.93], [0.91, 4.18, 24.73], [-1.12, 6.25, 24.9], [3.47, 3.84, 25.61], [0.95, 1.86, 25.9], [-0.31, 0.32, 26.45], [2.45, 2.7, 26.84], [-1.01, 5.44, 27.9], [1.65, 4.35, 27.52], [1.16, 6.19, 7.25], [-1.17, 3.85, 7.25], [-0.0, 7.52, 8.21], [2.5, 5.02, 8.21], [-1.5, 1.51, 9.1], [-3.51, 3.51, 9.1], [1.07, 6.09, 9.93], [-1.07, 3.93, 9.93], [-2.51, 2.51, 10.81], [-0.0, 5.01, 10.84], [-3.93, 3.93, 11.75], [3.93, 6.09, 11.75], [-1.52, 3.49, 12.49], [1.52, 6.53, 12.49], [2.5, 5.01, 13.45], [0.0, 7.51, 13.45], [0.99, 9.03, 14.4], [4.02, 5.99, 14.4], [-1.44, 3.57, 15.12], [1.44, 6.44, 15.12], [0.0, 5.01, 16.06], [-2.5, 2.5, 16.06], [3.57, 6.44, 17.0], [1.44, 8.58, 17.0], [0.99, 5.99, 17.72], [-0.99, 4.02, 17.72], [0.0, 7.51, 18.67], [2.5, 5.01, 18.67], [-1.52, 1.52, 19.62], [-3.49, 3.49, 19.62], [1.07, 6.08, 20.35], [-1.07, 3.94, 20.35], [-2.5, 2.5, 21.29], [0.0, 5.01, 21.29], [-3.92, 3.98, 22.26], [3.95, 6.06, 22.27], [-1.5, 3.48, 22.97], [1.49, 6.59, 23.02], [2.52, 4.99, 23.79], [0.05, 7.68, 23.98], [-4.13, 4.37, 24.87], [3.72, 6.25, 24.88], [-1.62, 3.88, 25.65], [1.19, 6.84, 25.77], [0.07, 5.16, 26.32], [-2.76, 2.96, 26.64], [-1.63, 1.95, 27.57], [0.97, 8.9, 27.52], [-2.75, 4.31, 40.48], [1.26, 1.31, 40.75], [1.26, 1.31, 38.56], [-2.74, 4.32, 38.4], [-2.75, 4.31, 36.24], [1.26, 1.3, 36.24], [1.37, 1.58, 34.09], [-2.66, 4.57, 34.12], [-2.78, 4.23, 31.96], [-3.7, 6.28, 31.94], [1.28, 1.45, 29.88], [-2.64, 4.42, 29.83], [0.26, 3.31, 40.48], [-0.74, 5.32, 40.75], [-0.74, 5.32, 38.56], [0.26, 3.32, 38.4], [0.25, 3.31, 36.24], [-0.75, 5.31, 36.24], [-0.65, 5.55, 34.11], [0.15, 3.47, 34.08], [0.44, 3.34, 31.88], [-0.7, 5.42, 31.93], [-0.75, 5.44, 29.77], [0.21, 3.35, 29.7], [1.26, 6.32, 40.48], [0.26, 8.32, 40.75], [0.26, 8.33, 38.56], [1.26, 6.32, 38.4], [1.26, 6.31, 36.24], [0.25, 8.32, 36.24], [0.48, 8.33, 34.05], [1.38, 6.27, 34.06], [1.37, 6.55, 31.85], [0.16, 8.39, 31.86], [0.52, 8.59, 29.71], [1.29, 6.43, 29.68], [4.26, 5.32, 40.48], [-1.74, 2.31, 40.75], [-1.74, 2.32, 38.56], [4.27, 5.32, 38.4], [4.26, 5.31, 36.24], [-1.75, 2.31, 36.24], [-1.85, 2.46, 34.06], [4.33, 5.4, 34.06], [4.34, 5.4, 31.72], [-1.59, 2.4, 31.89], [-1.59, 2.16, 29.7], [4.35, 5.3, 29.47], [-1.75, 7.32, 40.48], [2.26, 4.31, 40.75], [2.26, 4.32, 38.56], [-1.74, 7.33, 38.4], [-1.75, 7.31, 36.24], [2.26, 4.31, 36.24], [2.24, 4.25, 34.02], [-1.57, 7.49, 34.1], [-1.86, 7.48, 31.92], [2.32, 4.52, 31.84], [2.06, 4.34, 29.66], [-1.76, 7.42, 29.79]], "relaxed_positions_A": [[1.16, 1.18, 7.25], [3.84, 3.85, 7.25], [-0.0, 2.51, 8.21], [-2.51, 5.02, 8.21], [-1.5, 6.52, 9.1], [1.5, 3.51, 9.1], [1.07, 1.08, 9.93], [-1.07, 8.94, 9.93], [2.5, 2.51, 10.81], [-0.0, 0.0, 10.84], [1.08, 3.93, 11.75], [-1.08, 6.09, 11.75], [3.49, 3.49, 12.49], [1.52, 1.52, 12.49], [-2.5, 5.01, 13.45], [0.0, 2.5, 13.45], [0.99, 4.02, 14.4], [-0.99, 5.99, 14.4], [3.57, 3.57, 15.12], [1.44, 1.44, 15.12], [0.0, 0.0, 16.06], [2.5, 2.5, 16.06], [-1.44, 6.44, 17.0], [1.44, 3.57, 17.0], [0.99, 0.99, 17.72], [4.02, 4.02, 17.72], [0.0, 2.5, 18.67], [-2.5, 5.01, 18.67], [-1.52, 6.53, 19.62], [1.52, 3.49, 19.62], [1.07, 1.07, 20.35], [3.94, 3.94, 20.35], [2.5, 2.5, 21.29], [0.0, 0.0, 21.29], [1.13, 3.98, 22.17], [-1.12, 6.03, 22.2], [-1.47, 8.5, 22.9], [1.53, 1.59, 23.03], [-2.4, 5.03, 23.85], [-0.01, 2.48, 23.97], [0.93, 4.14, 24.71], [-1.09, 6.21, 24.86], [3.53, 3.77, 25.58], [0.9, 1.86, 25.92], [-0.35, 0.33, 26.53], [2.47, 2.68, 26.82], [-1.04, 5.28, 27.82], [1.76, 4.35, 27.45], [1.16, 6.19, 7.25], [-1.17, 3.85, 7.25], [-0.0, 7.52, 8.21], [2.5, 5.02, 8.21], [-1.5, 1.51, 9.1], [-3.51, 3.51, 9.1], [1.07, 6.09, 9.93], [-1.07, 3.93, 9.93], [-2.51, 2.51, 10.81], [-0.0, 5.01, 10.84], [-3.93, 3.93, 11.75], [3.93, 6.09, 11.75], [-1.52, 3.49, 12.49], [1.52, 6.53, 12.49], [2.5, 5.01, 13.45], [0.0, 7.51, 13.45], [0.99, 9.03, 14.4], [4.02, 5.99, 14.4], [-1.44, 3.57, 15.12], [1.44, 6.44, 15.12], [0.0, 5.01, 16.06], [-2.5, 2.5, 16.06], [3.57, 6.44, 17.0], [1.44, 8.58, 17.0], [0.99, 5.99, 17.72], [-0.99, 4.02, 17.72], [0.0, 7.51, 18.67], [2.5, 5.01, 18.67], [-1.52, 1.52, 19.62], [-3.49, 3.49, 19.62], [1.07, 6.08, 20.35], [-1.07, 3.94, 20.35], [-2.5, 2.5, 21.29], [0.0, 5.01, 21.29], [-3.9, 3.99, 22.22], [3.94, 6.06, 22.24], [-1.48, 3.48, 22.93], [1.5, 6.6, 23.01], [2.52, 4.98, 23.79], [0.05, 7.7, 24.01], [-4.1, 4.37, 24.85], [3.73, 6.19, 24.88], [-1.58, 3.83, 25.56], [1.21, 6.83, 25.76], [0.12, 5.14, 26.32], [-2.75, 2.99, 26.6], [-1.63, 2.0, 27.54], [0.99, 8.92, 27.48], [-2.68, 4.43, 40.42], [1.34, 1.43, 40.69], [1.34, 1.43, 38.5], [-2.67, 4.44, 38.34], [-2.68, 4.43, 36.18], [1.33, 1.42, 36.18], [1.37, 1.61, 34.03], [-2.61, 4.6, 34.04], [-2.75, 4.23, 31.88], [-3.73, 6.24, 31.89], [1.43, 1.51, 29.81], [-2.64, 4.46, 29.8], [0.33, 3.43, 40.42], [-0.67, 5.43, 40.69], [-0.67, 5.44, 38.5], [0.34, 3.44, 38.34], [0.33, 3.42, 36.18], [-0.67, 5.43, 36.18], [-0.58, 5.5, 33.97], [0.16, 3.44, 34.0], [0.54, 3.32, 31.81], [-0.65, 5.42, 31.84], [-0.74, 5.58, 29.7], [0.29, 3.41, 29.69], [1.33, 6.43, 40.42], [0.33, 8.44, 40.69], [0.33, 8.44, 38.5], [1.34, 6.44, 38.34], [1.33, 6.43, 36.18], [0.33, 8.43, 36.18], [0.53, 8.4, 34.0], [1.39, 6.27, 33.95], [1.37, 6.58, 31.72], [0.16, 8.49, 31.83], [0.52, 8.45, 29.69], [1.31, 6.41, 29.51], [4.34, 5.43, 40.42], [-1.67, 2.43, 40.69], [-1.67, 2.43, 38.5], [4.34, 5.44, 38.34], [4.34, 5.43, 36.18], [-1.68, 2.42, 36.18], [-1.88, 2.46, 34.07], [4.34, 5.42, 34.02], [4.21, 5.49, 31.65], [-1.55, 2.48, 31.9], [-1.66, 2.28, 29.69], [4.47, 5.4, 29.42], [-1.67, 7.44, 40.42], [2.34, 4.43, 40.69], [2.34, 4.44, 38.5], [-1.67, 7.44, 38.34], [-1.68, 7.43, 36.18], [2.33, 4.43, 36.18], [2.29, 4.2, 34.06], [-1.5, 7.41, 33.98], [-1.81, 7.44, 31.77], [2.32, 4.54, 31.84], [2.21, 4.38, 29.62], [-1.63, 7.54, 29.56]], "largest_force_eV_per_A": 0.078}, "notes_on_the_results": {"known_limit": "The crystals have begun to react or mix, which the values include, where atoms have lost at least half of their shortest bonds to their own crystal and are bonded to the other: 1 O of Zr₃GeO₈ (from Ge to Nb). Against measurements of liquid metals on crystals with a gap, this method's works of separation did worse than predicting no change. They are those of ideal, clean faces, and can be many times the measured ones, above all on diamond, SiC and nitrides. Where a line on other endings gives only their values, their warnings weren't printed. Such an ending may have a field, charge in its bands, next to no gap or rearranged atoms, as about half of those in a test of junctions did. Our DFT code often warns that a k-mesh, which is shifted off Γ, lacks the crystal's symmetry. For 107 bulk crystals with that warning, the HSE06 gaps were within 0.1 eV of VASP's. Its effect on the slabs is untested.", "warnings": ["The interface has rearranged, moving an atom of O in Zr₃GeO₈ by 1.3 Å. The work includes that, and another search could end elsewhere."]}, "run_times": ["structure search with the learned potential PET-MAD and D3 (156 atoms): 322 s on 16 vCPUs (Intel Xeon).", "r²SCAN+rVV10 potentials and edges of a bulk crystal in our DFT code (12 atoms): 9 s on 16 vCPUs (Intel Xeon).", "HSE06 band edges of a bulk crystal in our DFT code (12 atoms): 13 s on 16 vCPUs (AMD EPYC).", "r²SCAN+rVV10 relaxation of a slab in our DFT code, 6 runs (60 to 156 atoms): 42 to 594 s each on 16 vCPUs (AMD EPYC, Intel Xeon).", "r²SCAN+rVV10 single point of a slab in our DFT code, 2 runs (156 atoms): 204 to 212 s each on 60 vCPUs (AMD EPYC).", "r²SCAN+rVV10 single point of a slab in our DFT code, 3 runs (60 to 96 atoms): 72 to 110 s each on 16 vCPUs (AMD EPYC)."]}